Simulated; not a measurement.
{"material": "Pnma Sr₂Si(001) on R-3m RbLuO₂(10-11)", "family": "junctions of semiconductors and insulators", "design": {"substrate": "RbLuO2", "film": "Sr2Si", "fit": 1}, "method": "One abrupt interface between two stoichiometric slabs in vacuum, at 0 K, with the film strained to the substrate. Indices are on the axes of each space group's standard setting. Each crystal was relaxed beforehand in r²SCAN+rVV10 in VASP. The learned potential PET-MAD ranked its faces and endings, and with D3 chose the arrangement, and but for magnetic metals and some other magnets set the film's thinning and inner displacements and each slab's far face, which DFT holds as they are. r²SCAN+rVV10 in our DFT code (PAW, 480 eV, dipole correction) relaxed up to 6 Å on each side of the interface, and the same atoms of each slab alone, for up to three pairs of endings. The values are those of the pair with the highest work of separation less the cost of its two cuts, which is the potential's less what the bare slabs gain in DFT. Band edges are those of the unstrained bulk crystals in HSE06, plus any spin–orbit shift from r²SCAN in VASP, lined up by the atoms' potentials in each slab's middle, and followed to the interface along any field there.", "check_against_measurements": {"summary": "The valence offsets were compared with published measurements on 103 pairs, whatever face was measured, and the conduction offsets on 40, many of them derived from measured gaps. They were 0.91 and 0.93 eV off (root mean square). Half of the valence offsets were within 0.38 eV, but 19 missed by over 1 eV, and the worst by 3.9 eV. Sorted afterwards, those with a face that is said to be made neutral by a partly filled plane, or with a warning of a field, did no better than predicting no change, and those with a gap of over 6 eV were about 1.2 eV off. The work and the dipole are unchecked. About a fifth of the library was added after this comparison: most of its magnets, ordered alloys and semimetals, every crystal of over 24 atoms, and those with Pr, Nd or a noble gas.", "properties": {"valence offset": {"bar": "missed, with a mean error in a change of 0.92 eV, against a bar of 0.35 and 1.76 for predicting no change", "least_change_taken_as_resolved": "0.95 eV"}, "conduction offset": {"bar": "missed, with a mean error in a change of 0.70 eV, against a bar of 0.35 and 1.42 for predicting no change", "least_change_taken_as_resolved": "0.95 eV"}}}, "known_limit": "Where our DFT code holds a lanthanide's 4f shell in the core, it uses pslibrary's PAW files with an added f projector. That projector was set by agreement with VASP, so a repeat in VASP isn't wholly independent.", "warnings": ["The 4f electrons of Lu are held in the core, as for a trivalent atom, by pslibrary's PAW files with an added f projector that was set by agreement with VASP.", "Nothing tests how far the two crystals would react in time, or whether this interface could be grown. Other faces, endings or oxygen contents can give very different values."], "caution": "Some of these results are doubtful; see the notes after them.", "substrate": {"formula": "RbLuO2", "space_group": "R-3m", "lattice_lengths_A": [3.366, 3.366, 19.334], "face": "(10-11)", "cells_in_the_ending": 2, "outer_planes_before_relaxing": "Rb, O₂ at 0.6 Å, Lu₂ at 1.4 Å, O₂ at 2.2 Å", "on_the_relaxed_bare_face": "each element's outermost atom lies at a depth of 0.0 Å for Rb, 1.5 Å for O and 2.4 Å for Lu", "hse06_gap_eV": 5.17, "r2scan_rvv10_gap_without_spin_orbit_coupling_eV": 4.17, "spin_orbit_coupling_included": true, "bare_ionisation_energy_eV": 3.6, "bare_electron_affinity_eV": -1.57}, "film": {"formula": "Sr2Si", "space_group": "Pnma", "lattice_lengths_A": [8.091, 5.12, 9.56], "face": "(001)", "cells_in_the_ending": 1, "outer_planes_before_relaxing": "Sr, SrSi at 0.8 Å, SrSi at 2.5 Å", "on_the_relaxed_bare_face": "each element's outermost atom lies at a depth of 0.0 Å for Sr and 0.8 Å for Si", "note": "The lattice lengths are the unstrained crystal's, and the bare levels the strained film's.", "hse06_gap_eV": 0.79, "r2scan_rvv10_gap_without_spin_orbit_coupling_eV": 0.59, "spin_orbit_coupling_included": true, "bare_ionisation_energy_eV": 2.84, "bare_electron_affinity_eV": 2.04}, "fit": "2 cells of Sr₂Si(001) on 4 of RbLuO₂(10-11), with [100] along [2-31-1], in 87.8 Å² and 172 atoms; the film is strained by +3.9% and +1.9% in the plane and −2.0% along its normal", "values": {"valence_offset_eV": 3.89, "conduction_offset_eV": -0.48, "work_of_separation_J_per_m2": 0.7, "shortest_distance_across_A": 2.44, "interface_dipole_eV": 3.13, "alignment": "straddling (type I), with the lower conduction edge in Sr₂Si and the higher valence edge in Sr₂Si"}, "standard_errors": {"valence_offset_eV": 0.13, "conduction_offset_eV": 0.13, "interface_dipole_eV": 0.13}, "definitions": {"valence_offset_eV": "The film's valence edge less the substrate's.", "conduction_offset_eV": "The film's conduction edge less the substrate's.", "work_of_separation_J_per_m2": "The energy to part the interface into two relaxed slabs, with the film still strained.", "shortest_distance_across_A": "The shortest distance between an atom of the substrate and one of the film.", "interface_dipole_eV": "How far joining raises the film's levels against the substrate's, from where a common vacuum level puts them.", "standard_errors": "Rough allowances for tied endings, a field in a slab, charge in r²SCAN's bands or a semimetal's gap on the k-mesh. They aren't statistical, and leave out the method's own error."}, "search": ["the learned potential PET-MAD, with D3's dispersion, relaxed 32 placings, and has a work of separation of 0.69 J/m² for this one", "RbLuO₂(10-11) is made neutral by a partly filled outer plane, and ends, before relaxing and in 2 cells of its face, in Rb, O₂ at 0.6 Å, Lu₂ at 1.4 Å, O₂ at 2.2 Å", "Sr₂Si ends, before relaxing and in one cell of its face, in Sr, SrSi at 0.8 Å, SrSi at 2.5 Å"], "other_endings": [], "bonding": "shortest distance across 2.44 Å (Sr–O, the film's atom first); contacts within 1.17 times their covalent radii and 0.7 Å of both atoms' shortest: Sr–O 5.7 per nm² at 2.44–2.81 Å, Sr–Rb 3.4 per nm² at 3.57–3.85 Å, Si–Rb 2.3 per nm² at 3.66–3.80 Å", "structure": {"cell_A": [[-5.05, -6.517, 0.0], [8.416, -6.517, 0.0], [0.0, 0.0, 60.48]], "symbols": "Rb O O Lu Lu O O Rb Rb O O Lu Lu O O Rb Rb O O Lu Lu O O Rb Rb O O Lu Lu O O Rb Rb O O Lu Lu O O Rb Rb O O Lu Lu O O Rb Rb O O Lu Lu O O Rb Rb O O Lu Lu O O Rb Rb O O Lu Lu O O Rb Rb O O Lu Lu O O Rb Rb O O Lu Lu O O Rb Rb O O Lu Lu O O Rb Rb O O Lu Lu O O Rb Rb O O Lu Lu O O Rb Sr Si Sr Sr Si Sr Sr Si Sr Sr Si Sr Sr Si Sr Sr Si Sr Sr Si Sr Sr Si Sr Sr Si Sr Sr Si Sr Sr Si Sr Sr Si Sr Sr Si Sr Sr Si Sr Sr Si Sr Sr Si Sr Sr Si Sr Sr Si Sr Sr Si Sr Sr Si Sr", "substrate_atoms": 112, "positions_from_the_learned_potential_A": [[3.36, -8.42, 7.78], [4.99, -7.17, 9.5], [0.06, -0.62, 9.47], [-0.0, -6.2, 10.34], [-3.37, -6.11, 10.42], [3.35, -11.33, 11.1], [-1.66, -4.83, 11.11], [5.05, -9.17, 11.45], [-0.01, -2.66, 11.4], [6.74, -6.92, 12.36], [3.36, -6.9, 12.39], [3.36, -12.13, 13.17], [-1.68, -5.61, 13.17], [-3.37, -4.38, 13.96], [0.0, -4.38, 13.97], [-1.68, -2.17, 14.6], [3.37, -8.69, 14.6], [3.37, -12.98, 15.25], [-1.68, -6.46, 15.25], [-3.37, -5.22, 16.05], [-0.0, -5.22, 16.05], [-1.68, -3.97, 16.84], [3.37, -10.49, 16.84], [-0.0, -1.74, 17.49], [5.05, -8.26, 17.49], [-3.37, -6.02, 18.13], [-0.0, -6.02, 18.13], [-1.68, -4.78, 18.93], [3.37, -11.3, 18.93], [-0.0, -3.54, 19.72], [5.05, -10.05, 19.72], [3.37, -7.82, 20.37], [6.73, -7.82, 20.37], [-1.68, -5.59, 21.02], [3.37, -12.11, 21.02], [-0.0, -4.35, 21.81], [-3.37, -4.35, 21.81], [3.37, -9.62, 22.61], [-1.68, -3.1, 22.61], [5.05, -7.39, 23.25], [-0.0, -0.87, 23.25], [-0.0, -5.16, 23.96], [-3.36, -5.17, 23.95], [3.38, -10.45, 24.66], [-1.68, -3.93, 24.72], [5.05, -9.13, 25.52], [0.02, -2.63, 25.59], [6.78, -6.92, 26.36], [3.3, -6.89, 26.13], [3.41, -11.22, 26.86], [-1.72, -4.63, 26.84], [5.02, -9.81, 27.52], [0.04, -3.4, 27.58], [-1.67, -2.34, 28.53], [3.2, -8.63, 28.16], [-3.7, -6.29, 29.67], [1.68, -1.9, 7.78], [-1.74, -7.17, 9.5], [1.74, -7.14, 9.47], [6.73, -6.2, 10.34], [3.37, -6.11, 10.42], [1.66, -4.81, 11.1], [5.07, -4.83, 11.11], [3.37, -2.65, 11.45], [1.68, -9.18, 11.4], [0.0, -6.92, 12.36], [-3.37, -6.9, 12.39], [1.67, -5.61, 13.17], [5.06, -5.61, 13.17], [3.37, -4.38, 13.96], [1.68, -10.9, 13.97], [-0.0, -8.69, 14.6], [1.68, -2.17, 14.6], [1.68, -6.46, 15.25], [5.05, -6.46, 15.25], [3.37, -5.22, 16.05], [6.73, -5.22, 16.05], [5.05, -3.97, 16.84], [1.68, -3.97, 16.84], [1.68, -8.26, 17.49], [-1.68, -8.26, 17.49], [3.37, -6.02, 18.13], [6.73, -6.02, 18.13], [5.05, -4.78, 18.93], [1.68, -4.78, 18.93], [1.68, -10.05, 19.72], [3.37, -3.54, 19.72], [1.68, -1.3, 20.37], [-0.0, -7.82, 20.37], [5.05, -5.59, 21.02], [1.68, -5.59, 21.02], [1.68, -10.86, 21.81], [3.37, -4.35, 21.81], [1.68, -3.1, 22.61], [-0.0, -9.62, 22.61], [-1.68, -7.39, 23.25], [1.68, -7.39, 23.25], [1.7, -11.7, 23.93], [3.35, -5.15, 23.91], [1.67, -3.92, 24.68], [5.04, -3.93, 24.66], [3.39, -2.63, 25.57], [1.65, -9.2, 25.5], [-0.03, -6.86, 26.8], [-3.32, -6.89, 26.31], [1.68, -4.7, 26.79], [5.05, -4.79, 26.75], [3.37, -3.49, 27.49], [1.69, -10.03, 27.43], [0.03, -9.3, 28.77], [1.81, -2.48, 28.62], [4.86, -6.76, 29.52], [1.22, -4.23, 52.7], [0.16, -1.25, 51.94], [-2.99, -5.3, 52.14], [-2.21, -8.65, 50.42], [-0.25, -6.11, 50.45], [-1.06, -2.83, 49.59], [-3.57, -6.06, 48.16], [2.23, -2.89, 47.43], [0.24, -5.49, 47.29], [-0.34, -1.87, 45.78], [-2.33, -4.46, 45.63], [-1.62, -7.85, 44.89], [0.91, -4.59, 43.49], [0.2, -1.2, 42.75], [-2.87, -5.12, 42.6], [2.77, -2.23, 41.09], [-0.29, -6.15, 40.95], [-1.01, -2.77, 40.21], [-3.54, -6.02, 38.8], [2.23, -2.89, 38.07], [0.24, -5.49, 37.92], [-0.34, -1.87, 36.41], [-2.33, -4.46, 36.26], [-1.58, -7.94, 35.42], [1.06, -4.37, 33.78], [0.04, -1.19, 33.26], [-2.87, -5.3, 33.25], [-1.78, -9.0, 30.84], [-0.34, -6.05, 31.45], [-1.29, -2.95, 30.89], [5.43, -7.49, 52.7], [4.36, -4.51, 51.94], [1.22, -8.56, 52.14], [2.0, -11.91, 50.42], [3.96, -9.37, 50.45], [3.15, -6.09, 49.59], [0.64, -9.32, 48.16], [6.44, -6.15, 47.43], [4.45, -8.75, 47.29], [3.87, -5.13, 45.78], [1.88, -7.72, 45.63], [2.59, -11.11, 44.89], [5.12, -7.85, 43.49], [4.41, -4.46, 42.75], [1.34, -8.38, 42.6], [6.97, -5.49, 41.09], [3.91, -9.41, 40.95], [3.2, -6.03, 40.21], [0.67, -9.28, 38.8], [6.44, -6.15, 38.07], [4.45, -8.75, 37.92], [3.87, -5.13, 36.41], [1.88, -7.72, 36.26], [2.61, -11.04, 35.54], [5.15, -7.89, 34.1], [4.4, -4.26, 33.45], [1.38, -8.18, 33.33], [1.87, -11.75, 32.01], [3.91, -9.49, 31.75], [1.7, -8.0, 29.98]], "relaxed_positions_A": [[3.36, -8.42, 7.78], [4.99, -7.17, 9.5], [0.06, -0.62, 9.47], [-0.0, -6.2, 10.34], [-3.37, -6.11, 10.42], [3.35, -11.33, 11.1], [-1.66, -4.83, 11.11], [5.05, -9.17, 11.45], [-0.01, -2.66, 11.4], [6.74, -6.92, 12.36], [3.36, -6.9, 12.39], [3.36, -12.13, 13.17], [-1.68, -5.61, 13.17], [-3.37, -4.38, 13.96], [0.0, -4.38, 13.97], [-1.68, -2.17, 14.6], [3.37, -8.69, 14.6], [3.37, -12.98, 15.25], [-1.68, -6.46, 15.25], [-3.37, -5.22, 16.05], [0.0, -5.22, 16.05], [-1.68, -3.97, 16.84], [3.37, -10.49, 16.84], [0.0, -1.74, 17.49], [5.05, -8.26, 17.49], [-3.37, -6.02, 18.13], [0.0, -6.02, 18.13], [-1.68, -4.78, 18.93], [3.37, -11.3, 18.93], [0.0, -3.54, 19.72], [5.05, -10.05, 19.72], [3.37, -7.82, 20.37], [6.73, -7.82, 20.37], [-1.68, -5.59, 21.02], [3.37, -12.11, 21.02], [0.0, -4.35, 21.81], [-3.37, -4.35, 21.81], [3.37, -9.62, 22.61], [-1.68, -3.1, 22.61], [5.05, -7.39, 23.25], [0.0, -0.87, 23.25], [-0.0, -5.14, 23.91], [-3.36, -5.15, 23.92], [3.38, -10.45, 24.64], [-1.67, -3.93, 24.69], [5.05, -9.16, 25.48], [0.02, -2.66, 25.54], [6.78, -6.94, 26.34], [3.29, -6.9, 26.1], [3.42, -11.23, 26.8], [-1.72, -4.63, 26.78], [5.02, -9.84, 27.47], [0.04, -3.44, 27.52], [-1.67, -2.36, 28.44], [3.21, -8.66, 28.08], [-3.75, -6.32, 29.61], [1.68, -1.9, 7.78], [-1.74, -7.17, 9.5], [1.74, -7.14, 9.47], [6.73, -6.2, 10.34], [3.37, -6.11, 10.42], [1.66, -4.81, 11.1], [5.07, -4.83, 11.11], [3.37, -2.65, 11.45], [1.68, -9.18, 11.4], [0.0, -6.92, 12.36], [-3.37, -6.9, 12.39], [1.67, -5.61, 13.17], [5.06, -5.61, 13.17], [3.37, -4.38, 13.96], [1.68, -10.9, 13.97], [0.0, -8.69, 14.6], [1.68, -2.17, 14.6], [1.68, -6.46, 15.25], [5.05, -6.46, 15.25], [3.37, -5.22, 16.05], [6.73, -5.22, 16.05], [5.05, -3.97, 16.84], [1.68, -3.97, 16.84], [1.68, -8.26, 17.49], [-1.68, -8.26, 17.49], [3.37, -6.02, 18.13], [6.73, -6.02, 18.13], [5.05, -4.78, 18.93], [1.68, -4.78, 18.93], [1.68, -10.05, 19.72], [3.37, -3.54, 19.72], [1.68, -1.3, 20.37], [0.0, -7.82, 20.37], [5.05, -5.59, 21.02], [1.68, -5.59, 21.02], [1.68, -10.86, 21.81], [3.37, -4.35, 21.81], [1.68, -3.1, 22.61], [0.0, -9.62, 22.61], [-1.68, -7.39, 23.25], [1.68, -7.39, 23.25], [1.7, -11.68, 23.9], [3.35, -5.13, 23.88], [1.67, -3.93, 24.66], [5.04, -3.94, 24.63], [3.39, -2.66, 25.52], [1.65, -9.23, 25.46], [-0.03, -6.88, 26.81], [-3.31, -6.91, 26.3], [1.68, -4.71, 26.73], [5.04, -4.8, 26.7], [3.37, -3.52, 27.43], [1.69, -10.06, 27.38], [0.02, -9.27, 28.63], [1.8, -2.47, 28.49], [4.87, -6.77, 29.48], [1.24, -4.24, 52.63], [0.18, -1.25, 51.87], [-2.96, -5.31, 52.06], [-2.19, -8.65, 50.35], [-0.22, -6.11, 50.37], [-1.04, -2.83, 49.52], [-3.55, -6.07, 48.09], [2.26, -2.89, 47.36], [0.27, -5.49, 47.21], [-0.32, -1.87, 45.71], [-2.3, -4.46, 45.56], [-1.59, -7.85, 44.82], [0.93, -4.6, 43.42], [0.23, -1.21, 42.68], [-2.84, -5.13, 42.53], [2.79, -2.23, 41.02], [-0.27, -6.16, 40.87], [-0.98, -2.77, 40.14], [-3.51, -6.03, 38.73], [2.26, -2.89, 37.99], [0.27, -5.49, 37.85], [-0.32, -1.87, 36.34], [-2.3, -4.46, 36.19], [-1.54, -7.96, 35.42], [1.07, -4.36, 33.7], [0.04, -1.22, 33.17], [-2.84, -5.35, 33.19], [-1.82, -9.0, 30.74], [-0.35, -6.05, 31.3], [-1.3, -2.98, 30.81], [5.45, -7.5, 52.63], [4.39, -4.51, 51.87], [1.25, -8.56, 52.06], [2.02, -11.91, 50.35], [3.99, -9.37, 50.37], [3.17, -6.09, 49.52], [0.66, -9.32, 48.09], [6.46, -6.15, 47.36], [4.47, -8.75, 47.21], [3.89, -5.13, 45.71], [1.91, -7.72, 45.56], [2.62, -11.11, 44.82], [5.14, -7.86, 43.42], [4.43, -4.47, 42.68], [1.37, -8.39, 42.53], [7.0, -5.49, 41.02], [3.94, -9.41, 40.87], [3.22, -6.03, 40.14], [0.7, -9.29, 38.73], [6.46, -6.15, 37.99], [4.47, -8.75, 37.85], [3.89, -5.13, 36.34], [1.91, -7.72, 36.19], [2.64, -11.04, 35.51], [5.14, -7.96, 34.05], [4.37, -4.19, 33.37], [1.37, -8.17, 33.25], [1.84, -11.76, 32.0], [3.92, -9.55, 31.66], [1.7, -8.04, 29.89]], "largest_force_eV_per_A": 0.078}, "notes_on_the_results": {"warnings": ["The slab of RbLuO₂ carries a field, by which its levels are put 0.86 eV lower at the interface than in its middle. The values are less sure for that.", "Alone, the slab of RbLuO₂ has states deep in its gap, as a face that isn't fully reconstructed does. Its bare levels, the dipole and the work may therefore be far from a real surface's, and so may the line-up where the crystals hardly bond.", "The joined cell has rearranged, moving an atom of Rb in RbLuO₂ by 2.2 Å and an atom of Sr in Sr₂Si by 2.7 Å, and another search could end elsewhere.", "Alone, the slab of RbLuO₂ has rearranged, moving an atom of Rb by 1.3 Å. Its bare levels are that slab's, and the work is measured against it."]}, "run_times": ["structure search with the learned potential PET-MAD and D3 (172 atoms): 455 s on 16 vCPUs (AMD EPYC).", "r²SCAN+rVV10 potentials and edges of a bulk crystal in our DFT code (4 atoms): 2 s on 16 vCPUs (AMD EPYC).", "HSE06 band edges of a bulk crystal in our DFT code (4 atoms): 14 s on 16 vCPUs (AMD EPYC).", "r²SCAN+rVV10 potentials and edges of a bulk crystal in our DFT code (12 atoms): 6 s on 16 vCPUs (AMD EPYC).", "HSE06 band edges of a bulk crystal in our DFT code (12 atoms): 10 s on 16 vCPUs (AMD EPYC).", "r²SCAN+rVV10 relaxation of a slab in our DFT code, 2 runs (112 to 172 atoms): 770 to 5,338 s each on 16 vCPUs (Intel Xeon).", "r²SCAN+rVV10 single point of a slab in our DFT code, 2 runs (112 to 172 atoms): 404 to 3,836 s each on 16 vCPUs (Intel Xeon).", "r²SCAN+rVV10 relaxation of a slab in our DFT code (60 atoms): 108 s on 16 vCPUs (Intel Xeon).", "r²SCAN+rVV10 single point of a slab in our DFT code (60 atoms): 52 s on 16 vCPUs (Intel Xeon)."]}